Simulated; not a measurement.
{"material": "Pnma LaBO₃(101) on I4/mmm Ba₄As₂O(001)", "family": "junctions of semiconductors and insulators", "design": {"substrate": "Ba4As2O", "film": "LaBO3", "fit": 1}, "method": "One abrupt interface between two stoichiometric slabs in vacuum, at 0 K, with the film strained to the substrate. Indices are on the axes of each space group's standard setting. Each crystal was relaxed beforehand in r²SCAN+rVV10 in VASP. The learned potential PET-MAD ranked its faces and endings, and with D3 chose the arrangement, and but for magnetic metals and some other magnets set the film's thinning and inner displacements and each slab's far face, which DFT holds as they are. r²SCAN+rVV10 in our DFT code (PAW, 480 eV, dipole correction) relaxed up to 6 Å on each side of the interface, and the same atoms of each slab alone, for up to three pairs of endings. The values are those of the pair with the highest work of separation less the cost of its two cuts, which is the potential's less what the bare slabs gain in DFT. Band edges are those of the unstrained bulk crystals in HSE06, plus any spin–orbit shift from r²SCAN in VASP, lined up by the atoms' potentials in each slab's middle, and followed to the interface along any field there.", "check_against_measurements": {"summary": "The valence offsets were compared with published measurements on 103 pairs, whatever face was measured, and the conduction offsets on 40, many of them derived from measured gaps. They were 0.91 and 0.93 eV off (root mean square). Half of the valence offsets were within 0.38 eV, but 19 missed by over 1 eV, and the worst by 3.9 eV. Sorted afterwards, those with a face that is said to be made neutral by a partly filled plane, or with a warning of a field, did no better than predicting no change, and those with a gap of over 6 eV were about 1.2 eV off. The work and the dipole are unchecked. About a fifth of the library was added after this comparison: most of its magnets, ordered alloys and semimetals, every crystal of over 24 atoms, and those with Pr, Nd or a noble gas.", "properties": {"valence offset": {"bar": "missed, with a mean error in a change of 0.92 eV, against a bar of 0.35 and 1.76 for predicting no change", "least_change_taken_as_resolved": "0.95 eV"}, "conduction offset": {"bar": "missed, with a mean error in a change of 0.70 eV, against a bar of 0.35 and 1.42 for predicting no change", "least_change_taken_as_resolved": "0.95 eV"}}}, "known_limit": "Our DFT code often warns that a k-mesh, which is shifted off Γ, lacks the crystal's symmetry. For 107 bulk crystals with that warning, the HSE06 gaps were within 0.1 eV of VASP's. Its effect on the slabs is untested.", "warnings": ["Nothing tests how far the two crystals would react in time, or whether this interface could be grown. Other faces, endings or oxygen contents can give very different values."], "substrate": {"formula": "Ba4As2O", "space_group": "I4/mmm", "lattice_lengths_A": [5.136, 5.136, 17.242], "face": "(001)", "cells_in_the_ending": 1, "outer_planes_before_relaxing": "Ba, As at 0.7 Å", "on_the_relaxed_bare_face": "each element's outermost atom lies at a depth of 0.0 Å for Ba, 0.7 Å for As and 2.5 Å for O", "hse06_gap_eV": 1.13, "r2scan_rvv10_gap_without_spin_orbit_coupling_eV": 0.94, "spin_orbit_coupling_included": true, "bare_ionisation_energy_eV": 3.28, "bare_electron_affinity_eV": 2.14}, "film": {"formula": "LaBO3", "space_group": "Pnma", "lattice_lengths_A": [5.806, 5.108, 8.235], "face": "(101)", "cells_in_the_ending": 1, "outer_planes_before_relaxing": "O₂, LaB at 0.4 Å, LaO₂ at 0.9 Å, BO at 1.2 Å", "on_the_relaxed_bare_face": "each element's outermost atom lies at a depth of 0.0 Å for O, 0.3 Å for B and 0.4 Å for La", "note": "The lattice lengths are the unstrained crystal's, and the bare levels the strained film's.", "hse06_gap_eV": 6.73, "r2scan_rvv10_gap_without_spin_orbit_coupling_eV": 5.33, "spin_orbit_coupling_included": true, "bare_ionisation_energy_eV": 6.73, "bare_electron_affinity_eV": -0.01}, "fit": "1 cell of LaBO₃(101) on 2 of Ba₄As₂O(001), with [010] along [010], in 52.8 Å² and 122 atoms; the film is strained by +1.9% and +0.5% in the plane and −0.8% along its normal", "values": {"valence_offset_eV": -3.73, "conduction_offset_eV": 1.87, "work_of_separation_J_per_m2": 1.28, "shortest_distance_across_A": 2.63, "interface_dipole_eV": -0.28, "alignment": "straddling (type I), with the lower conduction edge in Ba₄As₂O and the higher valence edge in Ba₄As₂O"}, "standard_errors": {}, "definitions": {"valence_offset_eV": "The film's valence edge less the substrate's.", "conduction_offset_eV": "The film's conduction edge less the substrate's.", "work_of_separation_J_per_m2": "The energy to part the interface into two relaxed slabs, with the film still strained.", "shortest_distance_across_A": "The shortest distance between an atom of the substrate and one of the film.", "interface_dipole_eV": "How far joining raises the film's levels against the substrate's, from where a common vacuum level puts them."}, "search": ["the learned potential PET-MAD, with D3's dispersion, relaxed 32 placings, and has a work of separation of 1.32 J/m² for this one", "Ba₄As₂O ends, before relaxing and in one cell of its face, in Ba, As at 0.7 Å", "LaBO₃ ends, before relaxing and in one cell of its face, in O₂, LaB at 0.4 Å, LaO₂ at 0.9 Å, BO at 1.2 Å"], "other_endings": [], "bonding": "shortest distance across 2.63 Å (O–Ba, the film's atom first); contacts within 1.17 times their covalent radii and 0.7 Å of both atoms' shortest: O–Ba 7.6 per nm² at 2.63–2.67 Å, B–Ba 1.9 per nm² at 2.91 Å, La–As 3.8 per nm² at 3.01–3.53 Å", "structure": {"cell_A": [[5.136, 0.0, 0.0], [0.0, 10.272, 0.0], [0.0, 0.0, 57.6]], "symbols": "Ba As Ba Ba O As Ba Ba As Ba Ba O As Ba Ba As Ba Ba O As Ba Ba As Ba Ba O As Ba Ba As Ba Ba O As Ba Ba As Ba Ba O As Ba O O La B O O La O B O O B O La O O B La O O O O La B O O La O B O O B O La O O B La O O O O La B O O La O B O O B O La O O B La O O O O La B O O La O B O O B O La O O B La O O", "substrate_atoms": 42, "positions_from_the_learned_potential_A": [[0.0, 0.01, 7.24], [2.56, 2.57, 7.97], [2.57, 0.0, 10.21], [5.13, 2.57, 10.22], [0.0, 0.0, 9.8], [2.57, 2.57, 12.71], [0.0, 0.0, 13.38], [2.57, 2.57, 15.97], [0.0, 0.0, 16.64], [0.0, 2.57, 18.99], [2.57, 0.0, 18.99], [2.57, 2.57, 18.99], [0.0, 0.0, 21.33], [2.57, 2.57, 22.01], [0.0, 0.0, 24.59], [2.57, 2.57, 25.27], [2.57, 0.04, 27.7], [5.14, 2.51, 27.57], [0.0, 10.27, 27.25], [2.58, 2.52, 30.12], [0.01, 0.07, 31.09], [0.0, 5.15, 7.24], [2.56, 7.7, 7.97], [2.57, 5.14, 10.21], [5.13, 7.71, 10.22], [0.0, 5.14, 9.8], [2.57, 7.7, 12.71], [0.0, 5.14, 13.38], [2.57, 7.7, 15.97], [0.0, 5.14, 16.64], [0.0, 7.7, 18.99], [2.57, 5.14, 18.99], [2.57, 7.7, 18.99], [0.0, 5.14, 21.33], [2.57, 7.7, 22.01], [0.0, 5.14, 24.59], [2.57, 7.7, 25.27], [2.57, 5.21, 27.53], [5.13, 7.76, 27.67], [0.0, 5.1, 27.61], [2.57, 7.8, 29.89], [0.01, 4.81, 30.42], [3.81, 9.1, 50.36], [1.36, 9.1, 50.36], [0.02, 6.96, 49.91], [2.58, 8.59, 50.04], [3.98, 4.8, 49.56], [1.19, 4.79, 49.56], [0.01, 0.5, 49.28], [2.58, 7.39, 49.31], [0.02, 4.12, 49.36], [2.59, 1.25, 48.7], [0.02, 2.87, 48.77], [2.58, 0.2, 47.83], [0.02, 7.11, 47.64], [2.58, 3.63, 47.93], [3.77, 9.88, 47.43], [1.4, 9.89, 47.42], [0.02, 5.88, 46.98], [2.58, 7.53, 46.9], [3.97, 5.33, 46.59], [1.21, 5.33, 46.59], [3.78, 2.32, 45.79], [1.39, 2.32, 45.79], [0.02, 0.17, 45.43], [2.58, 1.78, 45.36], [3.96, 8.07, 44.95], [1.21, 8.07, 44.95], [0.02, 4.1, 44.65], [2.58, 0.61, 44.63], [0.02, 7.48, 44.57], [2.58, 4.69, 43.95], [0.01, 6.41, 43.72], [2.58, 3.62, 43.1], [0.01, 0.22, 43.03], [2.58, 7.0, 43.02], [3.77, 3.03, 42.72], [1.39, 3.03, 42.72], [0.02, 9.33, 42.31], [2.58, 0.7, 42.23], [3.96, 8.77, 41.89], [1.21, 8.78, 41.89], [3.78, 5.73, 41.07], [1.39, 5.74, 41.07], [0.01, 3.54, 40.73], [2.58, 5.19, 40.65], [3.96, 1.21, 40.24], [1.21, 1.21, 40.24], [0.02, 7.51, 39.94], [2.58, 4.03, 39.92], [0.02, 0.62, 39.86], [2.58, 8.1, 39.24], [0.01, 9.82, 39.01], [2.58, 7.03, 38.39], [0.01, 3.63, 38.32], [2.58, 0.14, 38.31], [3.77, 6.44, 38.01], [1.39, 6.44, 38.01], [0.01, 2.46, 37.59], [2.58, 4.09, 37.53], [3.96, 1.91, 37.16], [1.2, 1.91, 37.17], [3.77, 9.18, 36.34], [1.4, 9.18, 36.33], [0.02, 6.96, 36.08], [2.58, 8.6, 35.96], [3.97, 4.58, 35.5], [1.2, 4.57, 35.5], [0.01, 0.65, 35.18], [2.59, 7.38, 35.32], [0.02, 4.01, 35.1], [2.59, 1.35, 34.4], [0.01, 2.96, 34.19], [2.58, 0.24, 33.59], [0.02, 7.28, 33.64], [2.58, 3.63, 33.61], [3.76, 9.89, 33.26], [1.39, 9.91, 33.25], [0.01, 6.04, 33.06], [2.58, 7.6, 32.91], [3.95, 5.48, 32.7], [1.21, 5.47, 32.69]], "relaxed_positions_A": [[0.0, 0.01, 7.24], [2.56, 2.57, 7.97], [2.57, 0.0, 10.21], [5.13, 2.57, 10.22], [0.0, 0.0, 9.8], [2.57, 2.57, 12.71], [0.0, 0.0, 13.38], [2.57, 2.57, 15.97], [0.0, 0.0, 16.64], [0.0, 2.57, 18.99], [2.57, 0.0, 18.99], [2.57, 2.57, 18.99], [0.0, 0.0, 21.33], [2.57, 2.57, 22.01], [0.0, 0.0, 24.59], [2.57, 2.57, 25.27], [2.57, 0.03, 27.69], [5.14, 2.51, 27.55], [0.0, 10.27, 27.29], [2.58, 2.53, 30.2], [0.01, 0.07, 31.05], [0.0, 5.15, 7.24], [2.56, 7.7, 7.97], [2.57, 5.14, 10.21], [5.13, 7.71, 10.22], [0.0, 5.14, 9.8], [2.57, 7.7, 12.71], [0.0, 5.14, 13.38], [2.57, 7.7, 15.97], [0.0, 5.14, 16.64], [0.0, 7.7, 18.99], [2.57, 5.14, 18.99], [2.57, 7.7, 18.99], [0.0, 5.14, 21.33], [2.57, 7.7, 22.01], [0.0, 5.14, 24.59], [2.57, 7.7, 25.27], [2.57, 5.22, 27.5], [5.13, 7.75, 27.66], [0.0, 5.1, 27.62], [2.57, 7.8, 29.88], [0.01, 4.83, 30.37], [3.81, 9.07, 50.35], [1.35, 9.07, 50.34], [0.01, 6.94, 49.9], [2.58, 8.56, 50.02], [3.98, 4.77, 49.55], [1.19, 4.77, 49.55], [0.01, 0.48, 49.26], [2.58, 7.36, 49.3], [0.01, 4.1, 49.34], [2.58, 1.23, 48.69], [0.01, 2.84, 48.75], [2.58, 0.18, 47.81], [0.01, 7.08, 47.62], [2.58, 3.6, 47.92], [3.77, 9.86, 47.41], [1.4, 9.87, 47.41], [0.01, 5.86, 46.96], [2.58, 7.51, 46.88], [3.96, 5.3, 46.58], [1.2, 5.31, 46.57], [3.77, 2.29, 45.77], [1.39, 2.3, 45.77], [0.01, 0.14, 45.41], [2.58, 1.75, 45.34], [3.96, 8.05, 44.93], [1.2, 8.04, 44.93], [0.01, 4.07, 44.63], [2.58, 0.59, 44.62], [0.01, 7.46, 44.56], [2.58, 4.67, 43.93], [0.01, 6.38, 43.71], [2.58, 3.6, 43.08], [0.01, 0.19, 43.02], [2.58, 6.98, 43.01], [3.77, 3.01, 42.71], [1.39, 3.01, 42.71], [0.01, 9.3, 42.29], [2.58, 0.68, 42.21], [3.96, 8.75, 41.88], [1.21, 8.75, 41.88], [3.77, 5.71, 41.05], [1.39, 5.71, 41.05], [0.01, 3.51, 40.72], [2.58, 5.16, 40.63], [3.96, 1.18, 40.22], [1.2, 1.18, 40.22], [0.01, 7.48, 39.92], [2.58, 4.0, 39.91], [0.01, 0.59, 39.85], [2.58, 8.08, 39.22], [0.01, 9.8, 39.0], [2.58, 7.01, 38.37], [0.01, 3.6, 38.31], [2.58, 0.12, 38.3], [3.77, 6.42, 38.0], [1.39, 6.42, 38.0], [0.01, 2.44, 37.58], [2.58, 4.07, 37.49], [3.96, 1.88, 37.16], [1.2, 1.88, 37.16], [3.77, 9.16, 36.32], [1.39, 9.16, 36.32], [0.01, 6.94, 36.05], [2.58, 8.59, 35.94], [3.96, 4.56, 35.49], [1.2, 4.56, 35.49], [0.01, 0.63, 35.13], [2.58, 7.37, 35.31], [0.01, 3.99, 35.08], [2.58, 1.35, 34.39], [0.01, 2.95, 34.17], [2.58, 0.24, 33.57], [0.01, 7.27, 33.62], [2.58, 3.63, 33.55], [3.76, 9.9, 33.24], [1.39, 9.91, 33.24], [0.01, 6.04, 33.03], [2.58, 7.59, 32.88], [3.95, 5.47, 32.67], [1.21, 5.47, 32.67]], "largest_force_eV_per_A": 0.058}, "run_times": ["structure search with the learned potential PET-MAD and D3 (122 atoms): 438 s on 16 vCPUs (AMD EPYC).", "r²SCAN+rVV10 potentials and edges of a bulk crystal in our DFT code, 2 runs (7 to 20 atoms): 6 to 9 s each on 16 vCPUs (AMD EPYC).", "HSE06 band edges of a bulk crystal in our DFT code, 2 runs (7 to 20 atoms): 10 to 14 s each on 16 vCPUs (AMD EPYC).", "r²SCAN+rVV10 relaxation of a slab in our DFT code, 3 runs (42 to 122 atoms): 32 to 613 s each on 16 vCPUs (AMD EPYC, Intel Xeon).", "r²SCAN+rVV10 single point of a slab in our DFT code, 3 runs (42 to 122 atoms): 19 to 160 s each on 16 vCPUs (AMD EPYC, Intel Xeon)."]}